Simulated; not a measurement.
{"series": "Adsorption of the compounds MF3 on Si(100)-(2×1), with one Cl on each dimer atom", "what_changes": "the central atom M", "about": "These values are gathered from the members' own records, and the series may have further members that aren't given here. A pair of members is compared in the methods that have both. The methods disagree on it if two put it in opposite orders, each by more than any stated margin, and it's otherwise too close to tell if one is within that margin. Signs are counted likewise. A percentage is null where the mean size is within the margin. Agreement between methods doesn't show that they're right.", "quantities": [{"quantity": "adsorption energy, in eV", "methods_and_checks": ["Plane-wave PAW DFT, with one adsorbate in a periodic slab's cell. A learned potential proposed the poses, r²SCAN+rVV10 relaxed the best, and the other functionals took its lowest structure, which they relaxed again on metals and left as it was elsewhere, so another form may be lower in them. Each value is for the lowest structure found in which the adsorbate stays whole, counted from the clean slab and the free adsorbate, and is negative for binding. A member that reacted in every start, or in effect in its lowest structure, is missing. Reactions weren't searched for and no barrier was calculated, so a member with no remark on a lower product may be only metastable too. Members can also differ in their cell, as each one's coverage shows, and unlike surfaces in their slab's thickness and in how fully they're ended."], "members": [{"member": "BF3", "note": "0.8 per nm²; no bond to the surface; its class is unchecked against measurements", "r²SCAN+rVV10": -0.19, "rev-vdW-DF2": -0.13, "RPBE-D3": -0.11, "HSE06-D3": -0.14, "ωB97M-V": -0.17}, {"member": "NF3", "note": "0.8 per nm²; no bond to the surface; the search also met a lower product of a reaction, at -9.54 eV in r²SCAN+rVV10; its class is unchecked against measurements", "r²SCAN+rVV10": -0.16, "rev-vdW-DF2": -0.12, "RPBE-D3": -0.07, "HSE06-D3": -0.11, "ωB97M-V": -0.16}, {"member": "ClF3", "note": "0.8 per nm²; no bond to the surface; the search also met a lower product of a reaction, at -10.55 eV in r²SCAN+rVV10; its class is unchecked against measurements", "r²SCAN+rVV10": -0.24, "rev-vdW-DF2": -0.18, "RPBE-D3": -0.13, "HSE06-D3": -0.18, "ωB97M-V": -0.22}], "agreement": {"margin": 0.05, "all methods": {"on_each_member's_sign": {"agree": 3, "disagree": 0}, "on_each_pair's_order": {"agree": 1, "disagree": 0, "too_close_to_tell": 2}}, "rev-vdW-DF2 against r²SCAN+rVV10": {"on_each_member's_sign": {"agree": 3, "disagree": 0}, "on_each_pair's_order": {"agree": 1, "disagree": 0, "too_close_to_tell": 2}, "mean_difference": 0.0533, "mean_absolute_difference_as_percent_of_the_mean_size": 27.1, "mean_absolute_difference_in_changes_between_members_as_percent_of_their_mean_size": 25.0}, "RPBE-D3 against r²SCAN+rVV10": {"on_each_member's_sign": {"agree": 3, "disagree": 0}, "on_each_pair's_order": {"agree": 1, "disagree": 0, "too_close_to_tell": 2}, "mean_difference": 0.0933, "mean_absolute_difference_as_percent_of_the_mean_size": 47.5, "mean_absolute_difference_in_changes_between_members_as_percent_of_their_mean_size": 37.5}, "HSE06-D3 against r²SCAN+rVV10": {"on_each_member's_sign": {"agree": 3, "disagree": 0}, "on_each_pair's_order": {"agree": 1, "disagree": 0, "too_close_to_tell": 2}, "mean_difference": 0.0533, "mean_absolute_difference_as_percent_of_the_mean_size": 27.1, "mean_absolute_difference_in_changes_between_members_as_percent_of_their_mean_size": 12.5}, "ωB97M-V against r²SCAN+rVV10": {"on_each_member's_sign": {"agree": 3, "disagree": 0}, "on_each_pair's_order": {"agree": 1, "disagree": 0, "too_close_to_tell": 2}, "mean_difference": 0.0133, "mean_absolute_difference_as_percent_of_the_mean_size": 6.8, "mean_absolute_difference_in_changes_between_members_as_percent_of_their_mean_size": 25.0}}}]}